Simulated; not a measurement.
{"reaction": "MoOCl4 + HOSiH2OSiH2OH → MoO(OSiH2OSiH2OH)Cl3 + HCl", "site": "HOSiH2OSiH2OH stands for a pair of neighbouring silanols. The surface is silica.", "what": "Exchange. It breaks Mo–Cl and H–O, and makes Mo–O and H–Cl.", "about": "In area-selective deposition, unwanted growth often starts at a few sites or flaws of the surface that should stay bare. This is one first reaction at such a site, of a precursor, a fragment of one, an inhibitor, a co-reactant or a by-product. The second reactant is a small molecule that stands for one site of a surface, and its other groups only cap the bonds that would go on into the solid. It's free in the gas, so it lacks the solid's stiffness, crowding and neighbouring sites, and a cap that bends round and binds can set a value or a trend. Each molecule is taken as a monomer, though some dimerise, as many of Al's do. The entropies and rates are those of two free molecules, so they don't give a chance of sticking to a surface. The reaction was listed by rule, so the same pair may react faster in another way, and its molecules may never have been made. A complex may be held by a cap, and needn't be the lowest. Formulas show which atoms were joined at the start, and no multiple bonds.", "method": {"program": "PySCF 2.15.1, in Gaussian basis sets with density fitting. Elements beyond Kr have scalar-relativistic core potentials, and lighter ones no relativity.", "search": "The learned potential OrbMol-v2 searched each molecule's shapes, conformers and spins. It sought the path from random guesses with the bonds half made, and by drawing the free molecules together, and followed each saddle down on both sides. Isomers of one complex are taken to interconvert freely.", "structures": "The lowest few forms of each molecule and the lowest path's saddles were relaxed in ωB97X-D3(BJ), in def2-TZVP with def2-SVP on C and H. So were that path's intermediates, and the reactants' complex and the deepest one where the potential binds them by over 34 kJ/mol, in one whole spin. That functional also gave the harmonic vibrations (by finite differences), the dipoles, the Mayer bond orders and the Hirshfeld charges, whose free atoms are spherical, spin-restricted Hartree–Fock ones.", "energies": "Single points on those structures in def2-TZVPD, with no counterpoise correction. ωB97M-V is the main method, and each molecule has the spin that is lowest in it. Open shells are unrestricted, and so is a singlet saddle, pair's complex or molecule with a partly filled d shell, where ωB97X-D3(BJ) finds that lower. Those states were tested for stability only in that functional, from which the others start. The d⁰ molecules of Cr, Ru and Os were tested too, unless a doubt says otherwise, but are taken as open shells only where all four functionals prefer that by 8 kJ/mol or more, since exact exchange favours it. Other singlet molecules are restricted and untested. r²SCAN has no exact exchange, and usually puts barriers too low. Spin–orbit coupling is left out, but for the levels of free O, OH and halogen atoms, which are from separate first-order PBE0 runs in our DFT code.", "CCSD(T)": "On restricted Hartree–Fock orbitals with a frozen core, in def2-TZVPP, plus MP2's change on going to def2-QZVPP. It isn't extrapolated to a complete basis. Transition metals' outer s and p shells, and the d shells of Ga to Br and In to I, are correlated in these valence bases with no counterpoise correction, which overbinds their saddles and complexes (by up to 26 kJ/mol, or 39%, in a few tests in MP2).", "thermal_terms": "Ideal gases at 1 bar, of rigid rotors with unscaled harmonic vibrations, each in one conformer. The entropy of modes under about 100 cm⁻¹ is damped by Grimme's formula. All the methods share these terms.", "rates": "Transition-state theory from the free reactants over each saddle, with Eckart's tunnelling. That is in series with their meeting, as hard spheres 5 Å across, and with the products' parting, by detailed balance with such a meeting (or for a single product, with its falling apart at kT/h). They're forward rates, in the limit of high pressure, with any complex in a steady state. An error of 10 kJ/mol changes one eightfold at 300 °C. The shared entropies' error can be tenfold too, and isn't in the spread."}, "known_errors": ["Against measurements on small molecules, ωB97M-V missed three of our five marks. Its reaction enthalpies are off by 7 kJ/mol on average (8%) in 27 cases with no transition metal, which passed, and by 20 (24%) in 14 with one, which missed. Its 16 rates of abstraction are off threefold on average, which passed. Its 12 other rates are off twentyfold, and their changes between like cases by 106%, which missed. The worst are its only two of transition metals: Ti(NMe2)4 with NH3 is ten million times too slow, for no known reason, and Fe(CO)4 with H2, which changes spin, 20,000 times too fast. Its 20 activation energies are off by 7 kJ/mol (42%), which missed. In that order CCSD(T), which lacks that Ti case, is off by 6%, 16%, elevenfold, eightfold and 21%. Four more cases have no calculated rate. Nearly all the rates are of silanes and germanes, and none is of Mo, W, Ru, Rh or Ir, nor of an exchange between centres, a silylation, an addition to an oxo or a transfer of O.", "In 47 random cases with a rate, most of them small, a separate search from other random starts gave one over ten times higher in 1 (2%), by 300,000 times, and over ten times lower in 2.", "DFT refines only the potential's lowest saddle for a stage, unless that fails. ", "No site's model was checked against a measurement on a surface. So a small difference between two sites may be chance."], "molecules": {"MoOCl4": {"spin": "singlet", "reacting_bonds": ["Mo–Cl 2.27 Å, order 1.09"], "charges_e": ["Mo +0.82"], "dipole_D": 0.01, "symmetry_number": 4}, "HOSiH2OSiH2OH": {"spin": "singlet", "reacting_bonds": ["H–O 0.97 Å, order 0.93"], "dipole_D": 2.44, "symmetry_number": 1}, "MoO(OSiH2OSiH2OH)Cl3": {"spin": "singlet", "reacting_bonds": ["Mo–O 1.84 Å, order 1.01"], "charges_e": ["Mo +0.87"], "dipole_D": 3.49, "symmetry_number": 1}, "HCl": {"spin": "singlet", "reacting_bonds": ["H–Cl 1.28 Å, order 0.99"], "dipole_D": 1.26, "symmetry_number": 1}}, "reaction_enthalpy_at_298_K_kJ_mol": {"ωB97M-V": -66.1, "PW6B95-D3(BJ)": -60.5, "PBE0-D3(BJ)": -51.9, "r²SCAN-D4": -53.7, "CCSD(T)": -62.8, "range": "14.2 kJ/mol, 24% of their mean size", "signs": "agree"}, "of_which_zero_point_kJ_mol": -7.1, "reaction_entropy_at_298_K_J_mol_K": -53.5, "ωB97M-V_reaction_free_energy_at_1_bar_kJ_mol": {"100 °C": -46.4, "200 °C": -41.6, "300 °C": -37.0, "400 °C": -32.5}, "paths": [{"whole_spin": "singlet", "tries": 224, "path": "The lowest found. A lower one may exist.", "stages": [{"saddle_between": "the reactants' complex and the products' complex, by descents on the potential, whose saddle is like this one", "imaginary_mode_cm-1": "907i", "enthalpy_over_the_free_reactants_at_298_K_kJ_mol": {"ωB97M-V": -1.3, "PW6B95-D3(BJ)": -0.2, "PBE0-D3(BJ)": -4.4, "r²SCAN-D4": -8.4, "range": "8.2 kJ/mol, of values near zero", "signs": "too near zero to tell"}, "of_which_zero_point_kJ_mol": -8.2, "entropy_at_298_K_J_mol_K": -194.7, "parting": ["Mo–Cl 2.79 Å, order 0.48", "H–O 1.24 Å, order 0.36"], "forming": ["Mo–O 2.01 Å, order 0.62", "H–Cl 1.53 Å, order 0.55"], "charge_on_the_first_reactants_atoms_e": 0.07, "structure_Å": "Mo 0.00 0.00 0.00; Cl -1.53 0.63 -1.54; Cl -1.39 1.88 1.53; Cl -1.31 -1.62 0.81; Cl 1.28 -0.09 1.92; O 1.05 -0.78 -0.97; O 0.69 1.88 -0.12; H -0.21 2.25 0.64; Si 2.26 2.49 -0.04; H 3.16 1.34 -0.28; H 2.36 3.52 -1.09; O 2.49 3.16 1.40; Si 2.46 3.05 3.05; H 3.20 1.81 3.42; H 3.13 4.25 3.59; O 0.94 3.08 3.62; H 0.28 2.44 3.30"}], "lowest_complexes_found": [{"what": "the reactants' complex", "enthalpy_over_the_free_reactants_at_298_K_kJ_mol": {"ωB97M-V": -69.2, "PW6B95-D3(BJ)": -68.1, "PBE0-D3(BJ)": -64.4, "r²SCAN-D4": -62.3, "range": "6.9 kJ/mol, 10% of their mean size", "signs": "agree"}, "entropy_at_298_K_J_mol_K": -177.2, "parting": ["Mo–Cl 2.34 Å, order 0.96", "H–O 0.97 Å, order 0.91"], "forming": ["Mo–O 2.40 Å, order 0.22", "H–Cl 2.94 Å, order 0.00"], "charge_on_the_first_reactants_atoms_e": -0.01}]}], "rates": {"°C": [100, 200, 300, 400], "log10_rate_constant_cm3_per_molecule_and_s": {"ωB97M-V": [-16.7, -16.5, -16.4, -16.3], "PW6B95-D3(BJ)": [-16.6, -16.5, -16.4, -16.3], "PBE0-D3(BJ)": [-16.0, -16.0, -16.0, -16.0], "r²SCAN-D4": [-15.5, -15.6, -15.7, -15.7], "range": [1.2, 0.9, 0.7, 0.6]}, "ωB97M-V_log10_chance_per_collision": [-7.1, -7.0, -6.9, -6.9], "ωB97M-V_limited_at_300_°C_by": "a saddle", "ωB97M-V_tunnelling_factor_at_the_highest_saddle": [0.67, 0.7, 0.72, 0.74]}, "doubts": ["Some of these results are doubtful; see the notes after them."], "notes_on_the_results": {"doubts": ["In the product the new group has bent back and binds the metal again (Mo–O 2.48 Å, order 0.22), which lowers its enthalpy and entropy. A surface may not allow that, unless it's by a neighbouring group of the site itself.", "The proton passes straight from the first OH. "]}, "run_times": ["search over shapes, conformers and spins, with the learned potential OrbMol-v2, 4 runs (2 to 15 atoms): 10 to 84 s each on 4 vCPUs (AMD EPYC, Intel Xeon).", "ωB97X-D3(BJ) relaxations and vibrations, and single points in four functionals, in PySCF, 2 runs (6 to 11 atoms): 267 to 326 s each on 8 vCPUs (AMD EPYC).", "ωB97X-D3(BJ) relaxations and vibrations, and single points in four functionals, in PySCF (15 atoms): 1,743 s on 16 vCPUs (AMD EPYC).", "ωB97X-D3(BJ) relaxations and vibrations, and single points in four functionals, in PySCF (2 atoms): 8 s on 4 vCPUs (AMD EPYC).", "search for a reaction's path, with the learned potential OrbMol-v2, 2 runs (17 atoms): 385 to 676 s each on 16 vCPUs (AMD EPYC, Intel Xeon).", "ωB97X-D3(BJ) saddle search and vibrations, and single points in four functionals, in PySCF (17 atoms): 2,464 s on 16 vCPUs (AMD EPYC).", "ωB97X-D3(BJ) relaxation of a complex, its vibrations, and single points in four functionals, in PySCF (17 atoms): 3,689 s on 16 vCPUs (AMD EPYC).", "CCSD(T) in a triple-zeta basis, and MP2 in that and a quadruple-zeta one, in PySCF, 2 runs (6 to 11 atoms): 504 to 599 s each on 8 vCPUs (AMD EPYC).", "CCSD(T) in a triple-zeta basis, and MP2 in that and a quadruple-zeta one, in PySCF (15 atoms): 9,142 s on 32 vCPUs (AMD EPYC).", "CCSD(T) in a triple-zeta basis, and MP2 in that and a quadruple-zeta one, in PySCF (2 atoms): 4 s on 4 vCPUs (AMD EPYC)."]}